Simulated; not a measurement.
{"series": "Reactions with AlI3 in the gas: exchange of ligands, by its Al–I, at a precursor's C2H5", "what_changes": "the precursor, which may be a fragment of one or the product of its earlier exchanges, and may never have been made", "about": "These values are gathered from the members' own records, and the series may have further members that aren't given here. A pair of members is compared in the methods that have both. The methods disagree on it if two put it in opposite orders, each by more than any stated margin, and it's otherwise too close to tell if one is within that margin. Signs are counted likewise. A percentage is null where the mean size is within the margin. Agreement between methods doesn't show that they're right.", "quantities": [{"quantity": "the reaction's enthalpy at 298 K, in kJ/mol", "methods_and_checks": ["Single points in def2-TZVPD in PySCF, on ωB97X-D3(BJ) structures (or in a few cases ωB97X-V's) that the learned potential OrbMol-v2 proposed, with harmonic thermal terms. Each is one reaction of free molecules in the gas, which was listed by rule, and the pair may react faster in another way. Against measurements on small molecules, ωB97M-V missed three of our five marks. Its reaction enthalpies are off by 7 kJ/mol on average (8%) in 27 cases with no transition metal, which passed, and by 20 (24%) in 14 with one, which missed. Its 16 rates of abstraction are off threefold on average, which passed. Its 12 other rates are off twentyfold, and their changes between like cases by 106%, which missed. The worst are its only two of transition metals: Ti(NMe2)4 with NH3 is ten million times too slow, for no known reason, and Fe(CO)4 with H2, which changes spin, 20,000 times too fast. Its 20 activation energies are off by 7 kJ/mol (42%), which missed. In that order CCSD(T), which lacks that Ti case, is off by 6%, 16%, elevenfold, eightfold and 21%. Four more cases have no calculated rate. Nearly all the rates are of silanes and germanes, and none is of Mo, W, Ru, Rh or Ir, nor of an exchange between centres, a silylation, an addition to an oxo or a transfer of O."], "members": [{"member": "Ru(C2H5)Cp(CO)2 + AlI3 → RuCpI(CO)2 + Al(C2H5)I2 (Cp is cyclopentadienyl, C5H5)", "ωB97M-V": -12.6, "PW6B95-D3(BJ)": -8.2, "PBE0-D3(BJ)": -6.1, "r²SCAN-D4": 4.4}, {"member": "Zn(C2H5)2 + AlI3 → Zn(C2H5)I + Al(C2H5)I2", "ωB97M-V": -54.3, "PW6B95-D3(BJ)": -52.7, "PBE0-D3(BJ)": -52.7, "r²SCAN-D4": -50.5}], "agreement": {"margin": 4.0, "all methods": {"on_each_member's_sign": {"agree": 1, "disagree": 1}, "on_each_pair's_order": {"agree": 1, "disagree": 0}}, "PW6B95-D3(BJ) against ωB97M-V": {"on_each_member's_sign": {"agree": 2, "disagree": 0}, "on_each_pair's_order": {"agree": 1, "disagree": 0}, "mean_difference": 3.0, "mean_absolute_difference_as_percent_of_the_mean_size": 9.0, "mean_absolute_difference_in_changes_between_members_as_percent_of_their_mean_size": 6.7}, "PBE0-D3(BJ) against ωB97M-V": {"on_each_member's_sign": {"agree": 2, "disagree": 0}, "on_each_pair's_order": {"agree": 1, "disagree": 0}, "mean_difference": 4.05, "mean_absolute_difference_as_percent_of_the_mean_size": 12.1, "mean_absolute_difference_in_changes_between_members_as_percent_of_their_mean_size": 11.8}, "r²SCAN-D4 against ωB97M-V": {"on_each_member's_sign": {"agree": 1, "disagree": 1}, "on_each_pair's_order": {"agree": 1, "disagree": 0}, "mean_difference": 10.4, "mean_absolute_difference_as_percent_of_the_mean_size": 31.1, "mean_absolute_difference_in_changes_between_members_as_percent_of_their_mean_size": 31.7}}}]}